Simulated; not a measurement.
{"formula": "Ba3YInS6", "space_group": "R-3c", "property": "dielectric response", "method": {"name": "r²SCAN perturbation theory for the field, and r²SCAN+rVV10 finite displacements for the vibrations, at 0 K", "program": "dft", "known_error": "In our tests against measurements, in r²SCAN, electronic permittivities of main-group and closed-shell compounds were typically 4% too high (65 crystals), and static ones under 20 were 4% off (85, mostly measured at room temperature)."}, "notes": ["The indices and the reflectance, at normal incidence, hold well below the gap and above the vibrations, and the polarisability is by Clausius and Mossotti's relation. A single permittivity is a mean over directions, and the single index and the reflectance follow from the mean electronic permittivity. The principal indices are listed lowest first, and the birefringence is their spread.", "Tensors have x along a and y in the plane of a and b, and a Born tensor is that of the atom at its site's listed position, with a row for each direction of the field.", "The listed frequencies are harmonic, at Γ and transverse, with each degenerate set given once. Stability away from Γ wasn't calculated.", "The remaining notes are on the crystal's structure and ground state.", "The gap in r²SCAN+rVV10 is typically 20 to 30% too narrow, by our tests."], "structure": {"cell": {"a": 12.099, "c": 13.781}, "sites": [["Ba", "18e", 0.3812, 0, 0.25], ["Y", "6a", 0, 0, 0.25], ["In", "6b", 0, 0, 0], ["S", "36f", 0.0277, 0.1836, 0.3826]], "relaxed_in": "r²SCAN+rVV10", "starting_structure": "a guess, made by putting other elements into another crystal's structure, and relaxing or resizing it with learned potentials"}, "values": {"static_permittivity": 14.6, "electronic_permittivity": 5.39, "ionic_permittivity": 9.2, "refractive_index": 2.32, "principal_refractive_indices": [2.281, 2.281, 2.402], "birefringence": 0.122, "reflectance_below_the_gap": 0.158, "electronic_polarisability_Å3_per_formula_unit": 41.3, "static_permittivity_tensor": [[13.5, 0, 0], [0, 13.5, 0], [0, 0, 16.8]], "electronic_permittivity_tensor": [[5.2, 0, 0], [0, 5.2, 0], [0, 0, 5.77]], "born_charges_e": [{"site": "Ba", "mean": 2.78, "tensor": [[2.83, 0, 0], [0, 3.05, 0.38], [0, 0.19, 2.45]]}, {"site": "Y", "mean": 3.46, "tensor": [[2.45, 0, 0], [0, 2.45, 0], [0, 0, 5.46]]}, {"site": "In", "mean": 3.32, "tensor": [[3.02, 0.08, 0], [-0.08, 3.02, 0], [0, 0, 3.91]]}, {"site": "S", "mean": -2.52, "tensor": [[-2.15, 0.41, -0.05], [0.3, -2.62, 0], [-0.03, -0.06, -2.79]]}], "infrared_active_frequencies_cm-1": [76, 78, 82, 93, 104, 112, 120, 137, 172, 175, 179, 180, 218, 235, 246, 269, 279], "permittivity_that_each_adds": [0.0, 0.02, 0.01, 0.03, 0.14, 0.55, 2.32, 0.05, 0.01, 0.66, 1.12, 2.9, 0.03, 0.96, 0.01, 0.39, 0.0], "other_optical_frequencies_cm-1": [68, 70, 72, 77, 91, 91, 94, 119, 132, 132, 141, 150, 154, 158, 189, 196, 223, 240, 242, 250, 264, 269, 301, 305, 317], "highest_polar_longitudinal_frequency_cm-1": 313}, "ground_state": {"method": "r²SCAN+rVV10", "program": "dft", "energy_above_hull_meV_per_atom": 0, "magnetic_order": "none"}, "notes_on_the_results": {"notes": ["Of the 9.20 that the ions add to the mean permittivity, 2.90 comes from the vibration at 180 cm⁻¹ (kinetic energy 67% S and 26% In), 2.32 from that at 120 cm⁻¹ (54% Ba, 21% In and 19% S) and 1.12 from that at 179 cm⁻¹ (81% S and 10% Y). The lowest vibration that adds 0.1 or more is at 104 cm⁻¹ (53% In, 18% Y, 18% Ba and 12% S), and adds 0.14. The polar vibrations' mean frequency, weighted by what each adds and taken over inverse squares, is 153 cm⁻¹.", "The lowest optical vibration's kinetic energy is 59% Ba, 25% Y and 16% S, and the highest one's 100% S.", "The structure's symmetry forbids piezoelectricity."]}, "run_times": {"this_property": ["r²SCAN+rVV10 finite-difference Γ-point phonons with their ground state (22 atoms, 3×3×3 k-mesh): 65 s on 16 vCPUs (AMD EPYC).", "r²SCAN DFPT permittivity and Born charges with their ground state (22 atoms, 3×3×3 k-mesh, further k-points of its own for the field's response): 26 s on 16 vCPUs (AMD EPYC).", "Together these used 24 vCPU-minutes."]}}